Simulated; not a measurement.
{"formula": "LiSc(IO3)4", "space_group": "P-1", "property": "effective masses", "method": {"name": "r²SCAN+rVV10 without spin–orbit coupling or phonons, as the bare bands' conductivity masses, averaged over each edge's carriers at 300 K", "program": "The DFT code and BoltzTraP2 26.3.1", "known_error": "We have no test on bands as narrow as its holes', whose masses depend strongly on the functional, and whose real carriers often hop as small polarons, while in our tests the electrons' masses of 12 semiconductors were 8% off HSE06's."}, "notes": ["A carrier's mass is the harmonic mean over directions.", "The distance to the next band is the least at one k-point, among the states within 0.1 eV of the edge.", "Spin–orbit coupling on its heavy atoms can change the masses markedly.", "Coordinates of k are in the reciprocal axes of the conventional cell.", "The remaining notes are on the crystal's structure and ground state.", "The gap in r²SCAN+rVV10 is typically 20 to 30% too narrow, by our tests."], "values": {"electron_mass_mₑ": 1.2, "electron_masses_by_direction_mₑ": {"at 10° from c": 0.83, "at 7° from the normal to the ac plane": 1.2, "at 7° from the normal to the bc plane": 1.8}, "electron_mass_within_layers_mₑ": 1.4, "electron_density_of_states_mass_mₑ": 1.2, "effective_density_of_conduction_states_at_300_K_per_cm3": 3.2e+19, "conduction_bottom_at": "zone-boundary point k = (0.5, 0, 0)", "distance_to_the_next_conduction_band_eV": 0.49, "hole_mass_mₑ": 3.1, "hole_masses_by_direction_mₑ": {"at 5° from [111]": 2.0, "at 25° from [1−10]": 3.1, "at 15° from [11−1]": 7.8}, "hole_mass_within_layers_mₑ": 3.3, "hole_density_of_states_mass_mₑ": 5.1, "effective_density_of_valence_states_at_300_K_per_cm3": 2.9e+20, "valence_top_at": "zone-boundary point k = (0.5, 0.5, 0.5)", "distance_to_the_next_valence_band_eV": 0.16}, "structure": {"cell": {"a": 4.843, "b": 6.398, "c": 8.513, "alpha": 86.02, "beta": 89.92, "gamma": 88.47}, "sites": [["Li", "1a", 0, 0, 0], ["Sc", "1c", 0, 0.5, 0], ["I", "2i", 0.0124, 0.797, 0.6578], ["I", "2i", 0.4911, 0.7229, 0.2607], ["O", "2i", 0.1393, 0.7592, 0.863], ["O", "2i", 0.2036, 0.035, 0.6059], ["O", "2i", 0.2478, 0.2751, 0.8937], ["O", "2i", 0.2471, 0.6126, 0.572], ["O", "2i", 0.2805, 0.5174, 0.1841], ["O", "2i", 0.2857, 0.9453, 0.1839]], "relaxed_in": "r²SCAN+rVV10", "starting_structure": "a guess, made by putting other elements into another crystal's structure, and relaxing or resizing it with learned potentials"}, "ground_state": {"method": "r²SCAN+rVV10", "program": "dft", "energy_above_hull_meV_per_atom": 3, "magnetic_order": "none"}, "notes_on_the_results": {"notes": ["The valence band comes within 0.02 eV of its top at the zone-boundary point k = (0.5, 0, 0) too."]}, "run_times": {"this_property": ["r²SCAN+rVV10 single point with band energies, 5 runs (18 atoms, 36 k-points): from 10 s (bands at 267 k-points) to 19 s (bands at 283 k-points) on 16 vCPUs, summing to 68 s.", "BoltzTraP2, band interpolation and Boltzmann transport (18 atoms, 6 bands, 624 irreducible k-points): 9 s on 4 vCPUs (AMD EPYC).", "Together these used 19 vCPU-minutes."]}}